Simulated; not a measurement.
{"series": "Wet etching of Si(OSiH₃)F₂–OSiH₃ by H₃PO₄", "what_changes": "the number of explicit waters", "about": "These values are gathered from the members' own records, and the series may have further members that aren't given here. A pair of members is compared in the methods that have both. The methods disagree on it if two put it in opposite orders, each by more than any stated margin, and it's otherwise too close to tell if one is within that margin. Signs are counted likewise. A percentage is null where the mean size is within the margin. Agreement between methods doesn't show that they're right.", "quantities": [{"quantity": "the free-energy barrier at 25 °C, in kJ/mol, as the largest rise from the separate reactants, their complex or an intermediate", "methods_and_checks": ["Each cluster is a free molecule, whose name gives the bond that breaks after a dash, or as atoms 1 and 2 of its SMILES, and one step's rate isn't a film's etch rate. The functionals' values are def2-TZVPD single points by PySCF 2.15.1, in SMD water unless another continuum is named, on B3LYP-D4's structures, which a learned potential proposed, and with B3LYP-D4's vibrations. Any CCSD(T) is Psi4 1.11's DLPNO, with MP2's correction to the basis limit and ωB97M-V's solvation. The separate reactants are the cluster alone, and the etchant with its waters, each at 1 mol/L but for water, which is pure. Every method's barrier is along the path whose top is the lowest found by ωB97M-V, though it may start from a minimum beside that path, and every method's highest free energy is on that same path, which needn't be the lowest by the other methods. These calculations missed their check against measurements. ωB97M-V's barriers are 13 kJ/mol (17%) off on average for molecules in water, and order 49 of 53 clearly different pairs rightly, but its differences are about as far off as the measured ones are large. Against films' etch rates it's 27 kJ/mol (30%) off for Si, Ge and their compounds, and 44 (54%) too low for metals' oxides. It orders only 24 of 35 clear pairs of films rightly, and wrongly makes nitride faster than silica in dilute HF, and Ge slower than Si in H₂O₂."], "members": [{"member": "no further water molecules", "note": "Associative.", "ωB97M-V": 62.8, "PBE0-D3(BJ)": 59.0, "r²SCAN-D4": 55.0, "LC-ωPBE-D3(BJ)": 57.1, "CCSD(T)": 73.7, "ωB97M-V in C-PCM": 63.2}, {"member": "1 further water molecule", "note": "Associative.", "ωB97M-V": 55.6, "PBE0-D3(BJ)": 50.3, "r²SCAN-D4": 46.0, "LC-ωPBE-D3(BJ)": 49.1, "ωB97M-V in C-PCM": 57.0}, {"member": "2 further water molecules", "note": "Associative.", "ωB97M-V": 63.6, "PBE0-D3(BJ)": 66.7, "LC-ωPBE-D3(BJ)": 65.3, "ωB97M-V in C-PCM": 71.3}, {"member": "3 further water molecules", "note": "Associative.", "ωB97M-V": 59.7, "PBE0-D3(BJ)": 60.1, "r²SCAN-D4": 54.8, "LC-ωPBE-D3(BJ)": 61.6, "CCSD(T)": 71.8, "ωB97M-V in C-PCM": 61.4}, {"member": "4 further water molecules", "note": "Associative.", "ωB97M-V": 55.5, "PBE0-D3(BJ)": 56.4, "r²SCAN-D4": 52.2, "LC-ωPBE-D3(BJ)": 55.5, "ωB97M-V in C-PCM": 61.1}, {"member": "6 further water molecules", "note": "Associative.", "ωB97M-V": 66.9, "PBE0-D3(BJ)": 69.1, "r²SCAN-D4": 62.4, "LC-ωPBE-D3(BJ)": 67.5, "ωB97M-V in C-PCM": 95.6}]}, {"quantity": "the path's highest free energy above the separate reactants at 25 °C, in kJ/mol", "methods_and_checks": ["Each cluster is a free molecule, whose name gives the bond that breaks after a dash, or as atoms 1 and 2 of its SMILES, and one step's rate isn't a film's etch rate. The functionals' values are def2-TZVPD single points by PySCF 2.15.1, in SMD water unless another continuum is named, on B3LYP-D4's structures, which a learned potential proposed, and with B3LYP-D4's vibrations. Any CCSD(T) is Psi4 1.11's DLPNO, with MP2's correction to the basis limit and ωB97M-V's solvation. The separate reactants are the cluster alone, and the etchant with its waters, each at 1 mol/L but for water, which is pure. Every method's barrier is along the path whose top is the lowest found by ωB97M-V, though it may start from a minimum beside that path, and every method's highest free energy is on that same path, which needn't be the lowest by the other methods. These calculations missed their check against measurements. ωB97M-V's barriers are 13 kJ/mol (17%) off on average for molecules in water, and order 49 of 53 clearly different pairs rightly, but its differences are about as far off as the measured ones are large. Against films' etch rates it's 27 kJ/mol (30%) off for Si, Ge and their compounds, and 44 (54%) too low for metals' oxides. It orders only 24 of 35 clear pairs of films rightly, and wrongly makes nitride faster than silica in dilute HF, and Ge slower than Si in H₂O₂."], "members": [{"member": "no further water molecules", "ωB97M-V": 62.8, "PBE0-D3(BJ)": 59.0, "r²SCAN-D4": 55.0, "LC-ωPBE-D3(BJ)": 57.1, "CCSD(T)": 73.7, "ωB97M-V in C-PCM": 63.2}, {"member": "1 further water molecule", "ωB97M-V": 55.6, "PBE0-D3(BJ)": 50.3, "r²SCAN-D4": 46.0, "LC-ωPBE-D3(BJ)": 49.1, "ωB97M-V in C-PCM": 57.0}, {"member": "2 further water molecules", "ωB97M-V": 63.6, "PBE0-D3(BJ)": 66.7, "LC-ωPBE-D3(BJ)": 65.3, "ωB97M-V in C-PCM": 71.3}, {"member": "3 further water molecules", "ωB97M-V": 59.7, "PBE0-D3(BJ)": 60.1, "r²SCAN-D4": 54.8, "LC-ωPBE-D3(BJ)": 61.6, "CCSD(T)": 71.8, "ωB97M-V in C-PCM": 61.4}, {"member": "4 further water molecules", "ωB97M-V": 55.5, "PBE0-D3(BJ)": 56.4, "r²SCAN-D4": 52.2, "LC-ωPBE-D3(BJ)": 55.5, "ωB97M-V in C-PCM": 61.1}, {"member": "6 further water molecules", "ωB97M-V": 66.9, "PBE0-D3(BJ)": 69.1, "r²SCAN-D4": 62.4, "LC-ωPBE-D3(BJ)": 67.5, "ωB97M-V in C-PCM": 95.6}]}]}